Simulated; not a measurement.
{"film": "amorphous In–Ga–Zn oxide (In:Ga:Zn = 5:1:3)", "defect": "one added O", "series": "Added O atoms in amorphous In–Ga–Zn oxide (In:Ga:Zn = 5:1:3), from site to site", "method": "Plane-wave PAW DFT in our DFT code, at the one k-point (¼, ¼, ¼) and at the film's own fixed lattice. r²SCAN found the structures, with the middle of a smooth cutoff at 330 eV in the searches and then at 540 eV. HSE06, DD-PBE0 and HISS are single points at those structures, at 510 eV. DD-PBE0 has 1/ε∞ = 0.255 of exact exchange, by the film's calculated ε∞, and HISS is a double range-separated hybrid. An even number of electrons was relaxed without spin, and then tested for a lower magnetic state in r²SCAN, but in the hybrids only at a peroxide's saddles with a narrow gap. \"HSE06, relaxed\" is no single point, but has each structure converged again in HSE06. At each charge DFT relaxed starting structures about the site. Where a first round of those gave a form of the wanted sort, with an even number of electrons, a learned potential proposed more. The lowest form of that sort was taken, which needn't be the lowest in the cell. Where hops were searched, it then settled, step by step, into any lower minimum that it reaches with its charge kept, either over less than 0.2 eV or, if that minimum is no hop away, by a way no higher than its lowest hop. The film wasn't annealed about it. At −2 the added O is an oxide ion like the rest, and is taken to be the one that is left over when all O are matched to the perfect film's sites by the least movement. At 0 two O are bonded, as a peroxide. The first starts lay within about 3.5 Å of the chosen O, and were followed wherever they relaxed to. The charge −1, which has one hole within 4.2 Å of the added O, was searched from their forms. A single hole counts as trapped if two atoms have at least 0.45 of its spin in r²SCAN, by Hirshfeld's moments. r²SCAN tends to spread a hole, and to distort the film too little about it. It may find none where a hybrid would, and the hybrids' single points may bind one too weakly. That, or a missed form, would make the correlation energy U too low. So a hole was also relaxed in HSE06 directly, with the metals pushed back from one O near the defect, and the spin set there. It began from r²SCAN's lowest minimum, or from the form with no hole, and r²SCAN's starts may include its result. In \"HSE06, relaxed\", levels and comparisons between sites take the lower of the two forms, unless that hole went over 4.2 Å away. Where it's over 0.1 eV the lower, those comparisons leave out the other methods' values that involve this charge, as a film's means always do. They leave out those values in every method where HSE06's hole didn't stay at the defect, and r²SCAN's lies over 0.2 eV above one that spread or went elsewhere. A hop moves the defect by over 1.5 Å, or changes which anions are bonded to each other. It keeps its charge all the way, and in r²SCAN has a barrier back of at least 0.15 eV. Ways on which the charge leaves for a band weren't aimed at, and don't count. An oxide ion often moves by pushing on the next, so any O within 3 Å of it may make that move. But where the spare's own place moves no more than 1.5 Å, it's called a rearrangement, and isn't ranked among the ion's hops. A peroxide's paths were searched without spin, so a lower one on which its two holes part would be missed. A hop's barrier is r²SCAN's highest saddle over the start, with no zero-point energy or correction for images. Where it has several, those within 0.1 eV of that one were tested too, and some lower ones, as where its prefactor is large. So was every saddle at which a peroxide's bond is over 1.6 Å long, or shared with a third O, as the hybrids raise those. Its rate adds the waiting time over any of them that lengthens the wait by a quarter or more in some method. An untested one may still be the slowest. A rate is along that one way, and counts no time in any minimum but the start. A hop's end may fall further. A single hop may be undone, so these aren't the activation energies of diffusion. Climbing-image nudged elastic bands (NEBs) ran towards the likeliest neighbouring minima. A saddle was sought at each hump, and any that converged was relaxed down both sides, until saddles, or NEBs with no hump, joined the two ends, or a few rounds had run. The lowest hops found are given, with each sort of end in turn. Rates are from harmonic transition-state theory with quantum modes and no thermal expansion, times Skodje and Truhlar's tunnelling factor for a parabolic barrier. A prefactor is one saddle's rate divided by exp(−barrier/kT), so it includes the zero-point energy, which the barrier leaves out. Every method's rate has r²SCAN's prefactor, in which any other mode within 15 cm⁻¹ of zero counts as 15. The modes are the whole cell's, at the lower cutoff. Structures and charges are r²SCAN's. A way that was still unjoined after a few rounds of NEBs was dropped, unless those put it under every joined hop, in which case more were run. In, Ga and Zn count as bonded to O, F or N within 2.65, 2.35 and 2.5 Å, and to Cl within 0.35 more. Two anions are bonded within 2.1 Å, or 2.3 with Cl. A metal's count of O leaves out an added O₂. Its bond to O is broken or made if it passes that length by 0.15 Å on both sides.", "film's_making": "The film is modelled by 6 cubic, periodic and stoichiometric cells of 168 atoms, with no surface and no hydrogen of their own. A learned potential cooled each from a melt, at 10 K/ps from 1,900 to 700 K, at no pressure. 2 more of this film's cells were dropped for beginning to crystallise. r²SCAN relaxed the cells to zero pressure, though a cube keeps a shear stress of about 1 GPa, and aged them: it put a vacancy (neutral, and +2) or a proton at each O, or a hydride beside each metal atom, relaxed, undid that and relaxed again, and kept any form that was over 0.04 eV lower with no O–O or metal–metal bond. A wider search can still find lower ones. A sputtered or ALD film isn't made so, and its structure may differ.", "known_errors": "At 14 sites of seven such defects in two compositions, r²SCAN's search was repeated with about twice the starts and paths. Two, of F and Cl in an O's place, found lower starts and hadn't ended. Of the others' 14 lowest barriers, eight stayed within 0.05 eV, and six fell, by 3 to 23%, so a lower hop is often missed. Converged again in cells four times as large, in r²SCAN at the lower cutoff, 13 barriers moved by 0.06 eV (root mean square; 4% of their mean), and one of them by about 20%. Another, which moves 26 atoms, didn't converge there. At the same structures, 94 r²SCAN barriers, none of them O₂'s, differed in VASP by 0.05 eV (root mean square; 4% of their mean), and the oxide ion's by 9%. Against the RPA at the same structures, 131 barriers of F, Cl, N₂ and the oxide ion differed by 8% in r²SCAN, 4% in HSE06, 5% in DD-PBE0 and 14% in HISS (root mean squares, over their mean of 1.3 eV). But 31 of a peroxide were on average 5% under the RPA's in r²SCAN, and 28% over it in HSE06, 33% in DD-PBE0 and 55% in HISS. These defects' prefactors weren't tested, and nor was the harmonic approximation.", "lab_check": "We know of no measured barrier or rate that is surely this defect's, so these values are unchecked.", "cell": {"atoms": "In40 Ga8 Zn24 O96", "side_Å": 12.89, "film's_density_g/cm³": 6.31}, "site": "cell 1, site 163, an O that was chosen at random, apart from its cell's others", "charges": [{"charge": "−2", "start": {"it_is": "an oxide ion", "its_anions": [{"atom": "O", "its_metals_(and_how_many_O_each_has)": "Ga at 2.02 Å (5 O), Zn at 2.03 Å (5 O), Zn at 2.13 Å (4 O), In at 2.16 Å (6 O)", "Bader_charge_e": -1.29}]}, "other_charges'_lowest_forms,_with_electrons_at_the_conduction_edge": {"0": {"away_Å": 7.9, "over_this_start,_with_that_move_but_no_barrier_eV": {"r²SCAN": 1.57, "HSE06": 1.85, "DD-PBE0": 2.5, "HISS": 2.71, "HSE06, relaxed": 1.94}}, "−1": {"away_Å": 0.6, "over_this_start,_with_that_move_but_no_barrier_eV": {"r²SCAN": 0.69, "HSE06": 1.02, "DD-PBE0": 1.34, "HISS": 1.48, "HSE06, relaxed": 1.07}}}, "search": "22 relaxations at neighbouring places, 17 NEBs and 15 saddles, some of which may be the same", "hops": [{"hop": "the spare oxide ion moves on", "the_spare's_place_moves,_whichever_O_takes_it,_by_Å": 3.6, "saddles_on_the_way": 2, "film's_change": {"furthest_move": "O by 1.65 Å", "move_over_0.5_Å": "3 O and 1 Zn", "bonds_broken": "2 In–O and 2 Zn–O", "bonds_made": "2 In–O and 3 Zn–O"}, "saddle": {"its_unstable_mode_moves_most": "O", "moving_O's_metals": "Zn at 1.92 Å (4 O), Zn at 1.93 Å (4 O), Ga at 1.95 Å (5 O)", "atoms_within_3.5_Å_of_the_moving_O_xyz": "O 0.00 0.00 0.00; Zn 0.14 -1.83 0.55; Zn 0.83 -0.35 -1.71; Ga -0.93 0.96 1.43; O 0.56 0.55 2.51; O -1.17 2.42 0.18; Zn 2.00 1.25 1.33; O 0.54 -2.31 -1.34; O -0.84 0.20 -2.72; O -2.36 -0.14 1.92; In -1.58 2.16 -1.84; O 1.88 -2.26 1.61; O 0.97 2.70 -1.78; In -2.34 -1.18 -2.23; O -1.06 -2.82 1.71", "imaginary_wavenumber_cm⁻¹": 125}, "end": {"it_is": "an oxide ion", "its_anions": [{"atom": "O", "its_metals_(and_how_many_O_each_has)": "Ga at 1.87 Å (5 O), In at 2.13 Å (6 O), Zn at 2.17 Å (5 O), Zn at 2.39 Å (5 O)", "Bader_charge_e": -1.33}]}, "end_over_the_start_eV": {"r²SCAN": 0.49, "HSE06": 0.51, "DD-PBE0": 0.51, "HISS": 0.55, "HSE06, relaxed": 0.52}, "barrier_eV": {"r²SCAN": 0.73, "HSE06": 0.78, "DD-PBE0": 0.78, "HISS": 0.83, "HSE06, relaxed": 0.78}, "barrier's_range_across_methods": {"eV": 0.1, "percent_of_their_mean": 13}, "zero-point_change_eV": -0.03, "rates": {"100 °C": {"prefactor_THz": 16.0, "log10_of_the_rate_per_second": {"r²SCAN": 3.4, "HSE06": 2.6, "DD-PBE0": 2.6, "HISS": 1.9, "HSE06, relaxed": 2.6}, "range_in_decades": 1.4}, "250 °C": {"prefactor_THz": 14.0, "log10_of_the_rate_per_second": {"r²SCAN": 6.1, "HSE06": 5.6, "DD-PBE0": 5.6, "HISS": 5.1, "HSE06, relaxed": 5.6}, "range_in_decades": 1.0}, "400 °C": {"prefactor_THz": 14.0, "log10_of_the_rate_per_second": {"r²SCAN": 7.7, "HSE06": 7.3, "DD-PBE0": 7.3, "HISS": 6.9, "HSE06, relaxed": 7.3}, "range_in_decades": 0.8}}}, {"hop": "the spare oxide ion moves on", "the_spare's_place_moves,_whichever_O_takes_it,_by_Å": 6.93, "saddles_on_the_way": 3, "film's_change": {"furthest_move": "O by 2.40 Å", "move_over_0.5_Å": "7 O, 2 Zn and 1 In", "bonds_broken": "4 In–O, 2 Ga–O and 4 Zn–O", "bonds_made": "5 In–O, 2 Ga–O and 4 Zn–O"}, "saddle": {"its_unstable_mode_moves_most": "O", "moving_O's_metals": "Zn at 1.81 Å (3 O), Zn at 1.88 Å (4 O), In at 2.59 Å (6 O)", "atoms_within_3.5_Å_of_the_moving_O_xyz": "O 0.00 0.00 0.00; Zn 0.82 1.35 -0.89; Zn -0.03 0.13 1.88; Ga 1.54 -1.84 -0.44; In -2.34 0.59 -0.95; O -0.02 -2.68 0.01; O -0.96 2.12 -1.51; O -1.65 -0.97 -2.25; O -3.15 -1.03 0.12; O 1.69 -0.49 2.82; O -1.31 -0.95 2.90; O 1.76 -1.70 -2.28; O 0.30 1.94 2.71; O 3.12 -1.22 0.24; In -1.99 -2.69 -0.93; O 2.33 2.05 -1.59", "imaginary_wavenumber_cm⁻¹": 160}, "end": {"it_is": "an oxide ion", "its_anions": [{"atom": "O", "its_metals_(and_how_many_O_each_has)": "Ga at 1.86 Å (5 O), Zn at 1.96 Å (5 O), In at 2.12 Å (6 O)", "Bader_charge_e": -1.3}]}, "end_over_the_start_eV": {"r²SCAN": 1.06, "HSE06": 1.17, "DD-PBE0": 1.17, "HISS": 1.24, "HSE06, relaxed": 1.18}, "barrier_eV": {"r²SCAN": 1.59, "HSE06": 1.72, "DD-PBE0": 1.73, "HISS": 1.88, "HSE06, relaxed": 1.73}, "barrier's_range_across_methods": {"eV": 0.3, "percent_of_their_mean": 17}, "zero-point_change_eV": -0.05, "rates": {"100 °C": {"prefactor_THz": 32.0, "log10_of_the_rate_per_second": {"r²SCAN": -7.9, "HSE06": -9.8, "DD-PBE0": -9.8, "HISS": -11.9, "HSE06, relaxed": -9.8}, "range_in_decades": 4.0}, "250 °C": {"prefactor_THz": 28.0, "log10_of_the_rate_per_second": {"r²SCAN": -1.8, "HSE06": -3.2, "DD-PBE0": -3.2, "HISS": -4.7, "HSE06, relaxed": -3.2}, "range_in_decades": 2.9}, "400 °C": {"prefactor_THz": 26.0, "log10_of_the_rate_per_second": {"r²SCAN": 1.5, "HSE06": 0.5, "DD-PBE0": 0.5, "HISS": -0.7, "HSE06, relaxed": 0.5}, "range_in_decades": 2.2}}}], "notes": ["In r²SCAN, another charge's lowest form lies under the top of every hop that was found, so it may sooner change its charge. Doing so in place may take more."]}, {"charge": "0", "start": {"it_is": "a peroxide ion", "bonds": ["O–O at 1.475 Å"], "its_anions": [{"atom": "O", "its_metals_(and_how_many_O_each_has)": "In at 2.17 Å (6 O), In at 2.23 Å (6 O)", "Bader_charge_e": -0.7}, {"atom": "O", "its_metals_(and_how_many_O_each_has)": "Zn at 2.00 Å (4 O), Zn at 2.08 Å (5 O), Zn at 2.17 Å (5 O)", "Bader_charge_e": -0.71}]}, "other_charges'_lowest_forms,_with_electrons_at_the_conduction_edge": {"−1": {"away_Å": 7.7, "over_this_start,_with_that_move_but_no_barrier_eV": {"r²SCAN": -0.88, "HSE06": -0.84, "DD-PBE0": -1.16, "HISS": -1.23, "HSE06, relaxed": -0.88}}, "−2": {"away_Å": 7.9, "over_this_start,_with_that_move_but_no_barrier_eV": {"r²SCAN": -1.57, "HSE06": -1.85, "DD-PBE0": -2.5, "HISS": -2.71, "HSE06, relaxed": -1.94}}}, "search": "36 relaxations at neighbouring places, 33 NEBs and 42 saddles, some of which may be the same", "hops": [{"hop": "the O–O bond passes to another pair of O", "saddles_on_the_way": 4, "film's_change": {"furthest_move": "O by 2.20 Å", "move_over_0.5_Å": "3 O and 2 Zn", "bonds_broken": "1 In–O and 4 Zn–O", "bonds_made": "1 In–O, 1 Ga–O and 2 Zn–O"}, "saddle": {"its_unstable_mode_moves_most": "O", "bonds": ["O–O at 1.971 Å", "O–O at 1.971 Å"], "its_anions": [{"atom": "O", "its_metals_(and_how_many_O_each_has)": "Ga at 2.08 Å (5 O), In at 2.19 Å (6 O), Zn at 2.22 Å (5 O), In at 2.26 Å (6 O)", "Bader_charge_e": -1.07}, {"atom": "O", "its_metals_(and_how_many_O_each_has)": "Zn at 1.95 Å (4 O), Zn at 1.97 Å (4 O), In at 2.17 Å (6 O)", "Bader_charge_e": -1.02}, {"atom": "O", "its_metals_(and_how_many_O_each_has)": "Zn at 1.91 Å (4 O), In at 2.17 Å (6 O), Zn at 2.22 Å (5 O)", "Bader_charge_e": -0.74}], "moving_O's_metals": "Zn at 1.91 Å (4 O), In at 2.17 Å (6 O), Zn at 2.22 Å (5 O)", "atoms_within_3.5_Å_of_the_moving_O_xyz": "O 0.00 0.00 0.00; Zn 0.05 0.87 1.70; O 1.71 0.73 0.65; O -1.58 -1.12 -0.34; In 0.44 -2.12 -0.19; Zn -1.73 0.99 -0.98; O -1.11 0.30 -2.66; Zn 0.87 2.39 -1.60; O 2.00 0.89 -2.16; O -1.07 2.84 -0.88; O 1.22 -2.33 1.78; O 2.35 -1.93 -1.16; Ga -1.78 -1.44 -2.39; O -0.13 -2.34 -2.35; O -0.13 0.05 3.37; In 3.33 -0.01 -0.59; O -0.47 2.65 2.10", "imaginary_wavenumber_cm⁻¹": 258}, "end": {"it_is": "a peroxide ion", "bonds": ["O–O at 1.483 Å"], "its_anions": [{"atom": "O", "its_metals_(and_how_many_O_each_has)": "Ga at 2.15 Å (5 O), In at 2.21 Å (6 O), Zn at 2.35 Å (5 O)", "Bader_charge_e": -0.74}, {"atom": "O", "its_metals_(and_how_many_O_each_has)": "Zn at 1.97 Å (4 O), In at 2.11 Å (5 O), Zn at 2.48 Å (5 O)", "Bader_charge_e": -0.72}]}, "end_over_the_start_eV": {"r²SCAN": 0.59, "HSE06": 0.53, "DD-PBE0": 0.54, "HISS": 0.48, "HSE06, relaxed": 0.52}, "barrier_eV": {"r²SCAN": 1.21, "HSE06": 1.6, "DD-PBE0": 1.63, "HISS": 1.89, "HSE06, relaxed": 1.56}, "barrier's_range_across_methods": {"eV": 0.68, "percent_of_their_mean": 43}, "zero-point_change_eV": 0.0, "rates": {"100 °C": {"prefactor_THz": 3.6, "log10_of_the_rate_per_second": {"r²SCAN": -3.8, "HSE06": -9.0, "DD-PBE0": -9.5, "HISS": -13.0, "HSE06, relaxed": -8.5}, "range_in_decades": 9.2}, "250 °C": {"prefactor_THz": 3.6, "log10_of_the_rate_per_second": {"r²SCAN": 0.9, "HSE06": -2.9, "DD-PBE0": -3.2, "HISS": -5.6, "HSE06, relaxed": -2.5}, "range_in_decades": 6.5}, "400 °C": {"prefactor_THz": 3.6, "log10_of_the_rate_per_second": {"r²SCAN": 3.5, "HSE06": 0.6, "DD-PBE0": 0.3, "HISS": -1.6, "HSE06, relaxed": 0.9}, "range_in_decades": 5.1}}}], "barriers_of_the_other_hops_that_were_found,_in_r²SCAN_at_the_lower_cutoff_eV": [1.23, 1.28, 1.44, 1.44, 1.61, 1.99, 2.66], "notes": ["r²SCAN's search also met a minimum 0.13 eV under the start, with the defect 3.4 Å away and 4 of the atoms moved by over 0.5 Å.", "In r²SCAN, HSE06, DD-PBE0, HISS and relaxed HSE06, another charge's lowest form lies under the top of every hop that was found, so it may sooner change its charge in a film that has free electrons. Doing so in place may take more."]}], "note_on_the_runs": "A run of rough relaxations has up to four, with the time of all and the steps of the longest.", "run_times": ["rough r²SCAN relaxations of a search, in our DFT code, 18 runs (169 atoms): 363 to 2,630 s each on 4 vCPUs (AMD EPYC, Intel Xeon).", "rough r²SCAN bands, with their saddles and descents, in our DFT code, 50 runs (169 atoms): 186 to 6,336 s each on 4 vCPUs (AMD EPYC, Intel Xeon).", "r²SCAN saddle search and single point, in our DFT code, 3 runs (169 atoms): 327 to 519 s each on 8 vCPUs (AMD EPYC, Intel Xeon).", "single points in HSE06, DD-PBE0, HISS, with the search for lower states, in our DFT code, 6 runs (169 atoms): 39 to 63 s each on one H100.", "HSE06 saddle search and single point, in our DFT code, 3 runs (169 atoms): 33 to 49 s each on one H100.", "r²SCAN relaxation and single point, in our DFT code, 3 runs (169 atoms): 155 to 199 s each on 8 vCPUs (AMD EPYC).", "HSE06 relaxation and single point, in our DFT code, 3 runs (169 atoms): 23 to 38 s each on one H100.", "the whole cell's rough r²SCAN force constants, by finite differences, in our DFT code, 5 runs (169 atoms): 209 to 241 s each on one H100."]}